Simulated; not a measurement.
{"property": "nucleation of a metal on a surface: a small cluster", "metal": "Ti", "atoms": 3, "substrate": "hydroxylated α-Al₂O₃(0001), with 15.3 bridging OH per nm²", "series": ["Ti clusters on hydroxylated α-Al₂O₃(0001), with 15.3 bridging OH per nm², by the number of atoms", "Clusters of 3 atoms on hydroxylated α-Al₂O₃(0001), with 15.3 bridging OH per nm², by the metal", "Clusters of 3 Ti atoms, by the substrate"], "slab": "The slab was cut from the bulk crystal, with 4 Al–O₃–Al layers, of which the lowest is held. Each outer Al was replaced by three H. Its back is bare and relaxed. Its cell has 154 atoms.", "method": "Plane-wave PAW DFT, with a dipole correction, a 2×2 k-mesh and 0.03 eV of Gaussian smearing, from which the energies are extrapolated to none. r²SCAN+rVV10 (cutoff 570 eV) chose the structures. PBEsol (510 eV) and rev-vdW-DF2 (510 eV) relaxed those again wherever they give a value, with no wider search. All are on r²SCAN+rVV10's lattice. In the DFT code each final energy had a search for lower electronic states with collinear spins, which doesn't try every magnetic order. There is no spin–orbit, zero-point or thermal term, and no vibrations were calculated. The free atom is in each method's lowest state, which needn't be the real atom's.", "search": "The learned potentials PET-MAD-S v1.6.0 and PET-OMat-S v1.0.0 (with D3) and a third one relaxed 594 random, grown and altered starts, some of them as deep as the lone adatom, and any that split or came within 4.3 Å of its periodic image was dropped. r²SCAN+rVV10 at 450 eV on a 1×1 k-mesh shifted off Γ began to relax 14 of their low structures, and went on with 3, of which 2 had the full settings. A potential also chose some of the relaxations' steps, but every structure here ends on DFT's own forces (at most 0.06 eV/Å, or 0.08 in the other relaxed methods). The lone adatom was relaxed from a structure that another search had found.", "definitions": "On the learned potentials most of this metal's clusters break bonds of this surface, so flat and heaped ones aren't compared. The energies are of the lowest structure that was met by relaxing clusters onto the surface, and include any reaction, so the binding against free atoms is only a lower bound. A positive binding is a gain.", "known_errors": "This method missed our own marks against measurements. In r²SCAN+rVV10, dimers' binding on metals had a median error of 47% (0.09 eV; always guessing the measured median gives 34%), too strong in 6 of 14, with the right sign in 10 of 11 changes over 0.1 eV. Lone atoms' binding, nearly all on metals, had a median error of 26% (0.53 eV; always guessing the measured median gives 15%), too strong in 21 of 26, with the right sign in 48 of 62 changes over 0.1 eV. Whether the flat cluster of six is the lower gave the observed wetting in 50 of 59 pairs, and wrongly said 'wets' in 9 and 'does not wet' in 0, while guessing that metals alone are wetted gets 50. No nitride, silica or passivated face was among these. A search of twice the effort from another seed, on 5 random pairs of this sort, ended over 0.1 eV lower for 3 of 10 structures and as much higher for 1 (by at most 0.6 eV, or 4% of that one's binding against free atoms).", "doubts": ["Some of these results are doubtful; see the notes after them."], "energies_eV": {"binding per atom, against lone adatoms": {"r²SCAN+rVV10": -0.94, "PBEsol": -0.92, "rev-vdW-DF2": -1.13}, "energy per atom over the bulk metal": {"r²SCAN+rVV10": -0.39, "PBEsol": 0.06, "rev-vdW-DF2": -0.17}, "binding per atom, against free atoms": {"r²SCAN+rVV10": 5.27, "PBEsol": 5.76, "rev-vdW-DF2": 5.55}}, "agreement_on_the_sign": {"binding per atom, against lone adatoms": "all 3 methods agree"}, "structures_in_r²SCAN+rVV10": {"surface_cell_ang": [[12.58, 0.0], [-6.29, 10.89]], "lowest": {"shape": "planar", "distances_between_neighbours_ang": [2.46, 2.75], "each_atom's_nearest_in_the_slab_ang": ["H 1.85, H 1.86, O 1.96, O 2.11, O 2.22", "H 1.90, H 1.91, H 1.91, O 2.01, O 2.04, O 2.15, H 2.16", "H 1.81, O 1.89, O 1.90, H 1.91"], "heights_over_the_clean_slab's_highest_atom_but_H_ang": [1.24, 1.42, 1.06], "slab_bonds_parted": {"H–O": 4}, "largest_move_of_a_slab_atom_but_H_ang": 0.3, "bader_charge_e": 4.94, "atoms'_Hirshfeld_moments_muB": [-1.3, 0.5, 1.0], "moment_of_the_cell_muB": 0.0, "highest_filled_and_lowest_empty_level_on_the_mesh_from_the_vacuum_eV": [-3.18, -2.22], "binding_within_the_cluster_lifted_off_and_frozen_eV": 2.59, "binding_of_that_frozen_cluster_to_the_slab_eV": 13.22, "distance_to_its_periodic_image_ang": 8.4, "atoms_from_its_middle_ang": ["Ti 2.11 1.12 0.00", "Ti -0.29 0.57 0.18", "Ti -1.82 -1.69 -0.18"], "nearest_slab_atoms_ang": ["H -0.30 -1.25 0.71", "H 1.23 0.01 1.20", "H 0.76 1.96 0.97", "O -1.48 -0.29 -1.40", "O -2.59 -3.06 -1.25", "H -2.05 -0.28 1.09", "O 1.03 0.08 -1.26", "O -0.62 2.00 -1.24", "O 2.04 2.87 -1.16", "O 3.87 0.54 -1.20", "O -3.96 -1.02 -1.11", "O 0.22 -2.54 -1.26", "H 4.34 0.16 -0.44", "H 1.95 3.56 -0.48", "H 0.60 -2.87 -0.43", "Al -0.37 0.65 -2.54", "Al -3.03 0.15 -2.17", "H 3.06 -1.71 -0.37", "H -4.68 -0.59 -0.65", "Al -3.93 -2.52 -2.43", "H -2.69 2.24 -1.22", "Al 0.41 3.17 -2.09", "O 2.92 -1.91 -1.30", "O -2.81 -1.34 -3.41"]}}, "lone_adatom": {"binding_against_the_free_atom_eV": {"r²SCAN+rVV10": 6.21, "PBEsol": 6.67, "rev-vdW-DF2": 6.68}, "in_r²SCAN+rVV10": {"each_atom's_nearest_in_the_slab_ang": ["H 1.76, O 1.78, O 1.80, O 1.81"], "heights_over_the_clean_slab's_highest_atom_but_H_ang": [0.99], "slab_bonds_parted": {"H–O": 4}, "largest_move_of_a_slab_atom_but_H_ang": 0.17, "bader_charge_e": 2.13, "atoms'_Hirshfeld_moments_muB": [0.0], "moment_of_the_cell_muB": 0.0, "highest_filled_and_lowest_empty_level_on_the_mesh_from_the_vacuum_eV": [-6.28, -2.19]}}, "free_atom's_unpaired_electrons": {"r²SCAN+rVV10": 4.0, "PBEsol": 4.0, "rev-vdW-DF2": 3.5, "HSE06+D3(BJ)": 2.0}, "bulk_metal_cohesive_energy_eV": {"r²SCAN+rVV10": 4.88, "PBEsol": 5.82, "rev-vdW-DF2": 5.38}, "clean_slab_in_r²SCAN+rVV10": {"band_edges_from_the_vacuum_on_a_3x3_mesh_through_Gamma_eV": [-5.57, -0.57]}, "other_runs": "Those of the lone adatom, the clean slab and the other references are in this pair's record of two atoms, and each smaller cluster's in its own.", "notes_on_the_results": {"doubts": ["The lone adatom has released an H₂ molecule. So a binding against lone adatoms counts that gain for every one of them, and doesn't say how atoms bind when they meet on the intact surface.", "On the learned potentials, bonds of the slab parted under 53% of the clusters of four that were let down on it. Such structures are many, so a lower one may well have been missed, for the lone adatom too."]}, "run_times": ["relaxations with a learned potential, and not DFT, 2 runs (157 atoms): 15 to 21 s each on one shared H100.", "search for a cluster's structures on the learned potential PET-MAD-S v1.6.0 (157 atoms): 1,820 s on 8 vCPUs (Intel Xeon).", "search for a cluster's structures on the learned potential PET-OMat-S v1.0.0 (157 atoms): 1,719 s on 8 vCPUs (Intel Xeon).", "r²SCAN+rVV10 points of a first look at a cluster, in the DFT code, 5 runs (157 atoms): 137 to 476 s each on 8 vCPUs (AMD EPYC, AMD EPYC 9755).", "r²SCAN+rVV10 points of a first look at a cluster (first steps chosen on PET-MAD-S v1.6.0, corrected to them), in the DFT code (157 atoms): 136 s on 8 vCPUs (AMD EPYC).", "r²SCAN+rVV10 points of a first look at a cluster (first steps chosen on PET-OMat-S v1.0.0, corrected to them), in the DFT code, 2 runs (157 atoms): 333 to 1,216 s each on 8 vCPUs (AMD EPYC, Intel Xeon).", "r²SCAN+rVV10 points that relax a cluster (first steps chosen on PET-MAD-S v1.6.0, corrected to them), in the DFT code (157 atoms): 255 s on 8 vCPUs (AMD EPYC 9755).", "r²SCAN+rVV10 points that relax a cluster, with the search for lower states (first steps chosen on PET-MAD-S v1.6.0, corrected to them), in the DFT code (157 atoms): 1,169 s on 16 vCPUs (AMD EPYC).", "search for a cluster's structures at the lone adatom's depth, on the learned potential PET-MAD-S v1.6.0, 2 runs (157 atoms): 289 to 305 s each on 16 vCPUs (AMD EPYC).", "search for a cluster's structures at the lone adatom's depth, on the learned potential PET-OMat-S v1.0.0, 2 runs (157 atoms): 279 to 372 s each on 16 vCPUs (AMD EPYC, Intel Xeon).", "r²SCAN+rVV10 points of a first look at a cluster (first steps chosen on PET-MAD-S v1.6.0, corrected to them), in the DFT code, 2 runs (157 atoms): 33 to 34 s each on one H100.", "r²SCAN+rVV10 points of a first look at a cluster (first steps chosen on PET-OMat-S v1.0.0, corrected to them), in the DFT code, 4 runs (157 atoms): 23 to 50 s each on one H100.", "r²SCAN+rVV10 points that relax a cluster (first steps chosen on PET-MAD-S v1.6.0, corrected to them), in the DFT code (157 atoms): 27 s on one H100.", "r²SCAN+rVV10 points that relax a cluster (first steps chosen on PET-OMat-S v1.0.0, corrected to them), in the DFT code (157 atoms): 73 s on one H100.", "r²SCAN+rVV10 points that relax a cluster, with the search for lower states (first steps chosen on PET-OMat-S v1.0.0, corrected to them), in the DFT code (157 atoms): 117 s on one H100.", "PBEsol points that relax a cluster, with the search for lower states (first steps chosen on PET-OMat-S v1.0.0, corrected to them), in the DFT code (157 atoms): 37 s on one H100.", "rev-vdW-DF2 points that relax a cluster, with the search for lower states (first steps chosen on PET-OMat-S v1.0.0, corrected to them), in the DFT code (157 atoms): 45 s on one H100.", "r²SCAN+rVV10 single points of a cluster lifted off its slab, with the search for lower states, in the DFT code (3 atoms): 30 s on one H100."]}